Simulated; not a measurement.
{"reaction": "Rh(C2H4)2Cp + Al(CH3)3 → Rh(C2H4)2(CH3) + Al(CH3)2Cp", "what": "Exchange of ligands in the gas: Cp on Rh changes places with CH3 on the Al of Al(CH3)3.", "abbreviations": {"Cp": "cyclopentadienyl, C5H5"}, "about": "One reaction of two uncharged molecules in the gas. The first is a precursor for atomic layer or chemical vapour deposition, a fragment of one or the product of its earlier exchanges, and the other a co-reactant, etchant, by-product or radical that it may meet. Such reactions run where doses overlap, and are only analogues of those on a surface. The reaction was listed by rule, so the same pair may react faster in another way, and its molecules may never have been made. Each is taken as a monomer, though some, such as BH3 and many of Al's, dimerise. Formulas show which atoms are joined, and no multiple bonds.", "method": {"program": "PySCF 2.15.1, in Gaussian basis sets with density fitting. Elements beyond Kr have scalar-relativistic core potentials, and lighter ones no relativity.", "search": "The learned potential OrbMol-v2 searched each molecule's shapes, conformers and spins. It sought the path from random guesses with the bonds half made, and by drawing the free molecules together, and followed each saddle down on both sides. Isomers of one complex are taken to interconvert freely.", "structures": "The lowest few forms of each molecule and the lowest path's saddles were relaxed in ωB97X-D3(BJ), in def2-TZVP with def2-SVP on C and H. So were that path's intermediates, and the reactants' complex and the deepest one where the potential binds them by over 34 kJ/mol, in one whole spin. That functional also gave the harmonic vibrations (by finite differences), the dipoles, the Mayer bond orders and the Hirshfeld charges, whose free atoms are spherical, spin-restricted Hartree–Fock ones.", "energies": "Single points on those structures in def2-TZVPD, with no counterpoise correction. ωB97M-V is the main method, and each molecule has the spin that is lowest in it. Open shells are unrestricted, and so is a singlet saddle, pair's complex or molecule with a partly filled d shell, where ωB97X-D3(BJ) finds that lower. Those states were tested for stability only in that functional, from which the others start. The d⁰ molecules of Cr, Ru and Os were tested too, unless a doubt says otherwise, but are taken as open shells only where all four functionals prefer that by 8 kJ/mol or more, since exact exchange favours it. Other singlet molecules are restricted and untested. r²SCAN has no exact exchange, and usually puts barriers too low. Spin–orbit coupling is left out, but for the levels of free O, OH and halogen atoms, which are from separate first-order PBE0 runs in our DFT code.", "thermal_terms": "Ideal gases at 1 bar, of rigid rotors with unscaled harmonic vibrations, each in one conformer. The entropy of modes under about 100 cm⁻¹ is damped by Grimme's formula. All the methods share these terms.", "rates": "Transition-state theory from the free reactants over each saddle, with Eckart's tunnelling. That is in series with their meeting, as hard spheres 5 Å across, and with the products' parting, by detailed balance with such a meeting (or for a single product, with its falling apart at kT/h). They're forward rates, in the limit of high pressure, with any complex in a steady state. An error of 10 kJ/mol changes one eightfold at 300 °C. The shared entropies' error can be tenfold too, and isn't in the spread."}, "known_errors": ["Against measurements on small molecules, ωB97M-V missed three of our five marks. Its reaction enthalpies are off by 7 kJ/mol on average (8%) in 27 cases with no transition metal, which passed, and by 20 (24%) in 14 with one, which missed. Its 16 rates of abstraction are off threefold on average, which passed. Its 12 other rates are off twentyfold, and their changes between like cases by 106%, which missed. The worst are its only two of transition metals: Ti(NMe2)4 with NH3 is ten million times too slow, for no known reason, and Fe(CO)4 with H2, which changes spin, 20,000 times too fast. Its 20 activation energies are off by 7 kJ/mol (42%), which missed. In that order CCSD(T), which lacks that Ti case, is off by 6%, 16%, elevenfold, eightfold and 21%. Four more cases have no calculated rate. Nearly all the rates are of silanes and germanes, and none is of Mo, W, Ru, Rh or Ir, nor of an exchange between centres, a silylation, an addition to an oxo or a transfer of O.", "In 47 random cases with a rate, most of them small, a separate search from other random starts gave one over ten times higher in 1 (2%), by 300,000 times, and over ten times lower in 2.", "DFT refines only the potential's lowest saddle for a stage, unless that fails. "], "molecules": {"Rh(C2H4)2Cp": {"spin": "singlet", "reacting_bonds": ["Rh–C 2.20 Å, order 0.46; summed over that group's 5 donor atoms, 1.83"], "charges_e": ["Rh +0.37"], "dipole_D": 0.59, "symmetry_number": 1}, "Al(CH3)3": {"spin": "singlet", "reacting_bonds": ["Al–C 1.96 Å, order 1.05"], "dipole_D": 0.01, "symmetry_number": 6}, "Rh(C2H4)2(CH3)": {"spin": "singlet", "reacting_bonds": ["Rh–C 1.97 Å, order 1.10"], "charges_e": ["Rh +0.35"], "dipole_D": 0.88, "symmetry_number": 1}, "Al(CH3)2Cp": {"spin": "singlet", "reacting_bonds": ["Al–C 2.26 Å, order 0.42; summed over that group's 5 donor atoms, 1.88"], "charges_e": ["Al +0.50"], "dipole_D": 0.93, "symmetry_number": 1}}, "reaction_enthalpy_at_298_K_kJ_mol": {"ωB97M-V": 128.3, "PW6B95-D3(BJ)": 116.9, "PBE0-D3(BJ)": 120.8, "r²SCAN-D4": 118.1, "range": "11.4 kJ/mol, 9% of their mean size", "signs": "agree"}, "of_which_zero_point_kJ_mol": -1.8, "reaction_entropy_at_298_K_J_mol_K": 6.1, "ωB97M-V_reaction_free_energy_at_1_bar_kJ_mol": {"100 °C": 125.6, "200 °C": 124.4, "300 °C": 123.1, "400 °C": 121.8}, "paths": [{"whole_spin": "singlet", "tries": 224, "path": "The lowest found. A lower one may exist.", "stages": [{"saddle_between": "the reactants' complex and an intermediate with both the old and the new bonds, by descents on the potential, whose saddle is like this one", "imaginary_mode_cm-1": "121i", "enthalpy_over_the_free_reactants_at_298_K_kJ_mol": {"ωB97M-V": 77.2, "PW6B95-D3(BJ)": 62.1, "PBE0-D3(BJ)": 72.4, "r²SCAN-D4": 64.7, "range": "15.1 kJ/mol, 22% of their mean size", "signs": "agree"}, "of_which_zero_point_kJ_mol": 7.0, "entropy_at_298_K_J_mol_K": -215.6, "parting": ["Rh–C 2.22 Å, order 0.49; summed over that group's 5 donor atoms, 1.14", "Al–C 1.99 Å, order 0.94"], "forming": ["Rh–C 2.88 Å, order 0.13", "Al–C 2.39 Å, order 0.29; summed over that group's 5 donor atoms, 0.40"], "charge_on_the_first_reactants_atoms_e": 0.25, "structure_Å": "Rh 0.00 0.00 0.00; C 0.28 1.35 -1.54; H -0.67 1.76 -1.91; H 0.91 0.93 -2.33; C 0.85 1.86 -0.36; H 1.93 1.79 -0.19; H 0.38 2.68 0.19; C -1.66 1.14 0.79; H -1.57 2.20 0.55; H -1.76 0.91 1.86; C -2.11 0.25 -0.18; H -2.37 0.60 -1.19; H -2.55 -0.71 0.10; C 0.94 -1.68 -1.28; H 0.56 -1.50 -2.28; C 0.55 -2.74 -0.43; H -0.23 -3.47 -0.63; C 1.41 -2.74 0.71; H 1.37 -3.46 1.53; C 2.26 -1.63 0.63; H 3.16 -1.45 1.23; C 1.93 -0.92 -0.60; H 2.59 -0.18 -1.06; Al 1.30 -0.73 2.63; C 1.82 1.17 2.73; H 1.02 1.87 2.43; H 2.09 1.41 3.78; H 2.70 1.41 2.12; C -0.61 -1.29 2.51; H -1.18 -1.39 1.57; H -1.23 -0.70 3.21; H -0.56 -2.32 2.89; C 2.30 -1.86 3.89; H 3.39 -1.66 3.87; H 1.97 -1.64 4.92; H 2.16 -2.95 3.75"}, {"saddle_between": "an intermediate with both the old and the new bonds and the products' complex, by descents in DFT", "imaginary_mode_cm-1": "93i", "enthalpy_over_the_free_reactants_at_298_K_kJ_mol": {"ωB97M-V": 76.0, "PW6B95-D3(BJ)": 68.7, "PBE0-D3(BJ)": 69.5, "r²SCAN-D4": 62.5, "range": "13.5 kJ/mol, 20% of their mean size", "signs": "agree"}, "of_which_zero_point_kJ_mol": 8.4, "entropy_at_298_K_J_mol_K": -217.4, "parting": ["Rh–C 2.29 Å, order 0.40; summed over that group's 5 donor atoms, 0.87", "Al–C 2.51 Å, order 0.17"], "forming": ["Rh–C 2.07 Å, order 0.94", "Al–C 2.18 Å, order 0.50; summed over that group's 5 donor atoms, 0.54"], "other_bonds_between_the_two": ["Rh–Al 2.47 Å, order 0.37"], "charge_on_the_first_reactants_atoms_e": 0.11, "structure_Å": "Rh 0.00 0.00 0.00; C -1.91 0.66 -0.79; H -2.46 -0.11 -1.32; H -2.47 1.19 -0.02; C -0.83 1.29 -1.45; H -0.56 1.01 -2.47; H -0.52 2.29 -1.15; C 1.97 0.18 -0.89; H 2.20 1.25 -0.90; H 1.96 -0.30 -1.87; C 2.12 -0.56 0.28; H 2.21 -1.65 0.25; H 2.54 -0.08 1.17; C -1.21 -0.42 2.36; H -1.24 -1.33 2.97; C 0.03 0.34 2.27; H 1.00 -0.03 2.56; C -0.31 1.68 2.03; H 0.39 2.51 1.95; C -1.75 1.80 2.17; H -2.31 2.73 2.06; C -2.29 0.56 2.41; H -3.35 0.32 2.51; Al -1.55 -1.79 0.70; C -0.53 -3.41 1.16; H -0.56 -4.17 0.36; H -0.95 -3.88 2.06; H 0.53 -3.20 1.37; C -3.46 -2.03 0.32; H -3.64 -2.57 -0.62; H -3.90 -2.66 1.12; H -4.04 -1.09 0.29; C -0.19 -1.52 -1.39; H -1.14 -2.09 -1.41; H -0.14 -1.09 -2.40; H 0.62 -2.26 -1.28"}], "lowest_complexes_found": [{"what": "the reactants' complex", "enthalpy_over_the_free_reactants_at_298_K_kJ_mol": {"ωB97M-V": -45.5, "PW6B95-D3(BJ)": -51.0, "PBE0-D3(BJ)": -40.5, "r²SCAN-D4": -37.9, "range": "13.1 kJ/mol, 30% of their mean size", "signs": "agree"}, "entropy_at_298_K_J_mol_K": -206.9, "parting": ["Rh–C 2.19 Å, order 0.49; summed over that group's 5 donor atoms, 2.10", "Al–C 1.99 Å, order 1.07"], "forming": ["Rh–C 3.82 Å, order 0.00", "Al–C 3.05 Å, order 0.00"], "other_bonds_between_the_two": ["Rh–Al 2.88 Å, order 0.14"], "charge_on_the_first_reactants_atoms_e": 0.33}, {"what": "an intermediate with both the old and the new bonds", "enthalpy_over_the_free_reactants_at_298_K_kJ_mol": {"ωB97M-V": 34.5, "PW6B95-D3(BJ)": 23.7, "PBE0-D3(BJ)": 28.6, "r²SCAN-D4": 23.7, "range": "10.8 kJ/mol, 39% of their mean size", "signs": "agree"}, "entropy_at_298_K_J_mol_K": -207.3, "parting": ["Rh–C 2.30 Å, order 0.44; summed over that group's 5 donor atoms, 0.70", "Al–C 2.16 Å, order 0.50"], "forming": ["Rh–C 2.16 Å, order 0.63", "Al–C 2.16 Å, order 0.50; summed over that group's 5 donor atoms, 0.73"], "other_bonds_between_the_two": ["Rh–Al 2.64 Å, order 0.24"], "charge_on_the_first_reactants_atoms_e": 0.18}]}], "rates": {"°C": [100, 200, 300, 400], "log10_rate_constant_cm3_per_molecule_and_s": {"ωB97M-V": [-28.7, -26.1, -24.3, -23.1], "PW6B95-D3(BJ)": [-27.3, -25.0, -23.4, -22.3], "PBE0-D3(BJ)": [-27.9, -25.5, -23.8, -22.7], "r²SCAN-D4": [-26.9, -24.6, -23.2, -22.1], "range": [1.8, 1.5, 1.1, 1.0]}, "ωB97M-V_log10_chance_per_collision": [-19.1, -16.6, -14.9, -13.7], "ωB97M-V_limited_at_300_°C_by": "a saddle", "ωB97M-V_tunnelling_factor_at_the_highest_saddle": [1.0, 1.0, 1.0, 1.0]}, "run_times": ["search over shapes, conformers and spins, with the learned potential OrbMol-v2, 4 runs (13 to 23 atoms): 26 to 139 s each on 4 vCPUs (AMD EPYC, Intel Xeon).", "ωB97X-D3(BJ) relaxations and vibrations, and single points in four functionals, in PySCF, 3 runs (17 to 23 atoms): 802 to 2,689 s each on 8 vCPUs (AMD EPYC, Intel Xeon).", "ωB97X-D3(BJ) relaxations and vibrations, and single points in four functionals, in PySCF (13 atoms): 320 s on 4 vCPUs (AMD EPYC).", "search for a reaction's path, with the learned potential OrbMol-v2, 2 runs (36 atoms): 2,780 to 3,232 s each on 16 vCPUs (AMD EPYC).", "ωB97X-D3(BJ) saddle search and vibrations, and single points in four functionals, in PySCF, 2 runs (36 atoms): 5,508 to 11,436 s each on 16 vCPUs (AMD EPYC).", "ωB97X-D3(BJ) relaxation of a complex, its vibrations, and single points in four functionals, in PySCF, 2 runs (36 atoms): 6,035 to 6,168 s each on 16 vCPUs (AMD EPYC, Intel Xeon)."]}